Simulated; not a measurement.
{"formula": "CsCmNb2O7", "space_group": "Pmc2_1", "property": "magnetic ordering temperature, exchange couplings and magnons", "method": {"name": "r²SCAN fit to collinear orders' energies, with a classical Monte Carlo", "program": "The DFT code and UppASD 6.0.2", "known_error": "Our tests had too few crystals with such spins to give its error."}, "notes": ["These values belong to the calculated collinear order, which may well not be the real one, and another order would have others.", "The couplings are from the energies of collinear orders, with the relaxed crystal held. 16 runs were made, in cells of up to 44 atoms. The k-meshes have 16 to 36 points.", "The Curie–Weiss temperature is much rougher than an ordering temperature, and can have the wrong sign where couplings compete.", "With the same couplings, quantum spins S would have mean-field and Curie–Weiss temperatures (S + 1)/S times as large as these classical ones.", "The remaining notes are on the crystal's structure and ground state.", "Nearly all the compounds of Cm from which the hull is built are copies of like elements' compounds, so a missing competing phase is likelier than usual.", "The gap in r²SCAN is typically 20 to 30% too narrow, by our tests.", "With spin–orbit coupling a gap in r²SCAN is usually too narrow, so it needn't be nearer the real one than the gap without.", "r²SCAN can choose the wrong magnetic order, or give one to a crystal that really has none."], "caution": "Some of these results are doubtful; see the notes after them.", "structure": {"cell": {"a": 11.304, "b": 5.416, "c": 5.483}, "sites": [["Cs", "2a", 0, 0.2366, 0], ["Cm", "2b", 0.5, 0.2503, 0.0279], ["Nb", "4c", 0.2986, 0.2484, 0.4862], ["O", "2b", 0.5, 0.1704, 0.4524], ["O", "4c", 0.1448, 0.3009, 0.4948], ["O", "4c", 0.3083, 0.0581, 0.1674], ["O", "4c", 0.3569, 0.4633, 0.7579]], "relaxed_in": "r²SCAN", "starting_structure": "a guess, made by putting other elements into another crystal's structure, with its cell estimated from like compounds, by learned potentials and a fit to DFT's volumes"}, "values": {"neel_temperature_K": null}, "ground_state": {"method": "r²SCAN", "program": "dft", "energy_above_hull_meV_per_atom": 14, "magnetic_order": "antiferromagnetic"}, "notes_on_the_results": {"notes": ["Because of the f moments of Cm, none of the figures below is given as a value.", "They are fitted to E = −Σ J e·e over pairs of unit vectors, so a positive J favours parallel spins. There are 6 couplings, out to 11.3 Å, which take in those of longer bonds. Of the couplings, 1 is too small to tell from none, and taken as none. The fit has no separate term for one bond within that reach, at 7.71 Å, so its coupling is either missing or taken in by others. The fit misses the energies by 0.00 meV per spin, where those energies span 9.0 meV per spin. The spins are Cm 7.0 μB, by the orders' net moments. Spin–orbit coupling is left out, and the functional describes the f moments of Cm badly, so what follows may be far from the truth.", "The chief couplings in meV, each with the first atom's number of such neighbours and how their spins lie: Cm–Cm −2.53 (2 at 3.85 Å, opposed), −1.99 (2 at 3.85 Å, opposed), −0.04 (2 at 5.42 Å, parallel), +0.09 (2 at 5.48 Å, parallel), +0.01 (2 at 7.71 Å, parallel).", "All of one atom's couplings add up to: Cm +9.16 meV. In such a sum each counts as positive where it favours this order. In the model, parallel spins lie 9.0 meV per spin above this order, with the structure held.", "In the model this order is stable against every small turn, so no spiral, canting or other order lies lower.", "In a classical Monte Carlo (UppASD) it orders at 15 K, against 35 K in mean field. In one direction its order has next to no stiffness, since its layers or chains are hardly coupled or since couplings cancel, and a lone layer or chain of such spins never quite orders. So the Monte Carlo's figure is only an estimate: the temperature at which the order spreads across the finite sample that was simulated, or across one of its layers. Whether and where the real crystal orders would depend on its anisotropy and on quantum fluctuations, which are left out. The Curie–Weiss temperature is −34 K for these classical spins.", "Magnons, by UppASD's linear spin-wave theory without anisotropy: their band is 2.7 meV wide, and long waves travel at 1.1 km/s in the fastest direction. The long waves' speed in the slowest direction couldn't be settled."]}, "run_times": {"this_property": ["r²SCAN single point, 15 runs (spin-polarised): from 33 s (44 atoms, 16 k-points) to 2.2 min (44 atoms, 18 k-points) on 16 vCPUs, summing to 17 min.", "r²SCAN single point (22 atoms, 36 k-points, spin-polarised): 2.7 min on 4 vCPUs (Intel Xeon).", "UppASD, classical Heisenberg Monte Carlo temperature scan with the model's ground state and spin waves (2 spins and 10 couplings per cell, supercells of some thousands of spins): 37 s on 16 vCPUs (AMD EPYC).", "Together these used 4.9 vCPU-hours."]}}